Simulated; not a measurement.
{"property": "how strain changes a point defect's energies", "host": "rutile SnO2", "formula": "SnO2", "defect": "Au on a site of Sn", "symbol": "Au_Sn", "method": "Plane-wave PAW DFT, in a supercell of 120 sites with one k-point away from Γ, Gaussian smearing of 0.01 eV and no symmetry, at 0 K and without vibrations, dispersion or spin–orbit coupling. Each charge starts from its own lowest site, structure and spin, which a search of many sites, rebonded shapes and random moves had found in r²SCAN and HSE06, without strain. HSE06 relaxed the atoms to 0.005 eV/Å without strain, and to 0.01 at each strain of the series. DD-r²SCAN and r²SCAN each moved the atoms again, without strain. Each method has its own lattice and elastic constants, and its cutoff's middle is 510 eV in HSE06, 570 eV in DD-r²SCAN and 570 eV in r²SCAN. DD-r²SCAN is a dielectric-dependent global hybrid on r²SCAN, whose 24.3% of exact exchange is the inverse of r²SCAN's optical permittivity. G₀W₀ gives only the slope of the host's gap, on r²SCAN's orbitals and lattice and among 4×4×4 k-points, and warned that its gap or screening isn't converged. Each relaxed cell was searched for lower electronic states, with an open shell's net spin held. A strained one starts from the unstrained structure and magnetic order, so another form may come lower under strain. Dipoles come from the stress less the perfect supercell's, averaged over the defect's own symmetry. Charged formation energies have Kumagai and Oba's correction, with r²SCAN's static permittivity and its slope in the strain. Their dipoles take the band edge's own slope, in place of the program's estimated offset.", "known_error": "Against measurements, and as a share of their mean size, HSE06 missed the volumes of 12 dopants in Si, Ge, GaAs and diamond by 20% on average, the pressure shifts of 16 levels in Si, Ge, GaAs and InP by 19%, and the traceless dipoles of 6 defects in Si and diamond by 26%, with every clear sign right. Most of those levels' shifts are largely the band's own. No other host was checked, and so no oxide or nitride.", "definitions": "Strain and stress are positive in tension. The conventional cell's a lies along x and its b in the plane of x and y, and tensors are listed as xx, yy, zz, yz, xz and xy. The elastic dipole is minus the formation energy's slope in the strain, with the atoms' chemical potentials fixed. The relaxation volume is that energy's slope in the pressure, where 1 Å³ is 6.24 meV/GPa. It's the crystal's change of volume at a fixed number of sites. An atom's listed neighbours are only its nearest, and may leave out bonds that are over about a tenth longer. A charged defect's values depend on where its electrons go, and have the Fermi level tied to the valence band's top unless they name the conduction band. Where a strain splits either edge, dipoles and slopes take its mean, while the series takes the highest valence state and the lowest conduction one. Under biaxial strain the crystal is a film on the named plane with a free face, and under uniaxial stress a bar along the named direction with free sides, both by linear elasticity. The values hold only for the printed form and its copies under the host's symmetry. Any form on an unlike site or along an unlike bond wasn't strained, though it can lie close in energy and have slopes of the other sign.", "notes": ["At the charge -1: Another spin lay close in the search, so the spin is uncertain.", "All the methods share a supercell and k-point that needn't have the host's symmetry. Where an unpaired electron has nearly equal orbitals to choose from, that can pick one or turn the dipole.", "At a biaxial strain of +2% in HSE06, the charge 0 may have changed its form, as an atom moved 0.17 Å and its energy is 104 meV lower than the stresses account for.", "At some strains the program doubted the state or energy of the charge 0 (changed_orbitals)."], "host_crystal": {"space_group": "P4_2/mnm", "a_b_c_Å": {"HSE06": [4.755, 4.755, 3.188], "DD-r²SCAN": [4.721, 4.721, 3.172], "r²SCAN": [4.76, 4.76, 3.201]}, "volume_per_atom_Å3": {"HSE06": 12.01, "DD-r²SCAN": 11.78, "r²SCAN": 12.08}, "bulk_modulus_GPa": {"HSE06": 206, "DD-r²SCAN": 227, "r²SCAN": 203}, "elastic_constants_in_HSE06_GPa": {"C11": 259, "C12": 173, "C13": 155, "C33": 454, "C44": 101, "C66": 206}, "band_gap_eV": {"HSE06": 2.94, "DD-r²SCAN": 4.32, "r²SCAN": 1.78}, "gap_under_pressure_meV_per_GPa": {"HSE06": 55.0, "DD-r²SCAN": 53.7, "r²SCAN": 53.5, "G₀W₀": 69.0}, "dipole_to_add_per_unit_charge_for_the_conduction_band_in_HSE06_eV": [10.5, 10.5, 15.2, 0.0, 0.0, 0.0]}, "states": [{"charge": 1, "net_spin_μB": 0, "structure_in_HSE06": {"point_group_within_0.1_Å": "mmm", "in_words": "One Au has 6 O at 1.99 Å, and lies on a site of Sn, which in the perfect crystal has 6 neighbours at a mean 2.06 Å.", "nearest_atoms_Å": ["Au 0.00 0.00 0.00", "O -1.40 -1.41 0.00", "O 1.40 1.41 0.00", "O -0.90 0.89 1.54", "O 0.90 -0.89 -1.54", "O 0.90 -0.89 1.54", "O -0.90 0.89 -1.54"]}, "Bader_charges_and_volumes_in_HSE06": "Au +1.84 e and 12.0 Å³; the perfect host's O -1.32 e and 13.1 Å³; the perfect host's Sn +2.64 e and 9.8 Å³", "elastic_dipole_eV": {"HSE06": [-5.0, -5.0, -3.3, 0.0, 0.0, -2.7], "DD-r²SCAN": [-5.4, -5.4, -3.5, 0.0, 0.0, -2.7], "r²SCAN": [-4.4, -4.4, -2.1, 0.0, 0.0, -2.3]}, "relaxation_volume_Å3": {"HSE06": -3.7, "DD-r²SCAN": -3.6, "r²SCAN": -3.1}, "relaxation_volume_with_the_Fermi_level_at_the_conduction_band_Å3": {"HSE06": 5.2, "DD-r²SCAN": 5.0, "r²SCAN": 5.4}, "slopes_of_the_formation_energy": {"meV_per_%_of_biaxial_strain": {"(0 0 1)": {"HSE06": 77, "DD-r²SCAN": 84, "r²SCAN": 73}}, "meV_per_%_of_strain_under_uniaxial_stress": {"[1 0 0]": {"HSE06": 16, "DD-r²SCAN": 17, "r²SCAN": 15}}}}, {"charge": 0, "net_spin_μB": 1, "structure_in_HSE06": {"point_group_within_0.04_Å": "2/m", "in_words": "One Au has 4 O at 2.01 to 2.02 Å and 2 O at 2.19 Å, and lies on a site of Sn, which in the perfect crystal has 6 neighbours at a mean 2.06 Å. The largest moments, in μB, are 0.42 on Au, 0.20 on O and 0.20 on O.", "nearest_atoms_Å": ["Au 0.00 0.00 0.00", "O -1.42 -1.42 0.00", "O 1.42 1.42 0.00", "O -0.89 0.89 1.58", "O 0.89 -0.89 -1.58", "O 0.97 -0.97 1.71", "O -0.97 0.97 -1.71"]}, "Bader_charges_and_volumes_in_HSE06": "Au +1.61 e and 13.2 Å³", "elastic_dipole_eV": {"HSE06": [-1.5, -1.5, 3.5, -2.5, 2.5, -2.7], "DD-r²SCAN": [-1.6, -1.6, 3.8, -2.5, 2.5, -2.8], "r²SCAN": [-1.0, -1.0, 4.4, -2.3, 2.3, -2.6]}, "relaxation_volume_Å3": {"HSE06": -0.5, "DD-r²SCAN": -0.4, "r²SCAN": 0.0}, "slopes_of_the_formation_energy": {"meV_per_%_of_biaxial_strain": {"(0 0 1)": {"HSE06": 55, "DD-r²SCAN": 58, "r²SCAN": 50}}, "meV_per_%_of_strain_under_uniaxial_stress": {"[1 0 0]": {"HSE06": 11, "DD-r²SCAN": 12, "r²SCAN": 10}}}}, {"charge": -1, "net_spin_μB": 2, "structure_in_HSE06": {"point_group_within_0.04_Å": "mmm", "in_words": "One Au has 6 O at 2.13 to 2.16 Å, and lies on a site of Sn, which in the perfect crystal has 6 neighbours at a mean 2.06 Å. The largest moments, in μB, are 1.01 on Au, 0.14 on O, 0.14 on O and 0.14 on O.", "nearest_atoms_Å": ["Au 0.00 0.00 0.00", "O -1.51 -1.50 0.00", "O 1.51 1.50 0.00", "O -0.95 0.95 1.69", "O 0.95 -0.95 -1.69", "O 0.95 -0.95 1.69", "O -0.95 0.95 -1.69"]}, "Bader_charges_and_volumes_in_HSE06": "Au +1.39 e and 14.5 Å³", "elastic_dipole_eV": {"HSE06": [6.5, 6.5, 8.7, 0.0, 0.0, 1.3], "DD-r²SCAN": [7.0, 7.0, 9.2, 0.0, 0.0, 1.3], "r²SCAN": [6.8, 6.8, 9.2, 0.0, 0.0, 1.2]}, "relaxation_volume_Å3": {"HSE06": 5.3, "DD-r²SCAN": 5.2, "r²SCAN": 5.7}, "relaxation_volume_with_the_Fermi_level_at_the_conduction_band_Å3": {"HSE06": -3.5, "DD-r²SCAN": -3.4, "r²SCAN": -2.9}, "slopes_of_the_formation_energy": {"meV_per_%_of_biaxial_strain": {"(0 0 1)": {"HSE06": -70, "DD-r²SCAN": -76, "r²SCAN": -72}}, "meV_per_%_of_strain_under_uniaxial_stress": {"[1 0 0]": {"HSE06": -15, "DD-r²SCAN": -15, "r²SCAN": -14}}}}], "levels": [{"transition": "(+1/0)", "above_the_valence_band_eV": {"HSE06": 1.91, "DD-r²SCAN": 2.41, "r²SCAN": 1.15}, "growth_of_its_distance_from_the_valence_band_meV_per_GPa": {"HSE06": 20, "DD-r²SCAN": 20, "r²SCAN": 20}, "growth_of_its_distance_from_the_conduction_band_meV_per_GPa": {"HSE06": 35, "DD-r²SCAN": 34, "r²SCAN": 34}}, {"transition": "(0/-1)", "notes": ["In r²SCAN it lies outside the gap."], "above_the_valence_band_eV": {"HSE06": 2.57, "DD-r²SCAN": 3.08, "r²SCAN": 1.83}, "growth_of_its_distance_from_the_valence_band_meV_per_GPa": {"HSE06": 37, "DD-r²SCAN": 35, "r²SCAN": 36}, "growth_of_its_distance_from_the_conduction_band_meV_per_GPa": {"HSE06": 19, "DD-r²SCAN": 18, "r²SCAN": 18}}], "agreement_of_the_methods": "Each of the defect's volumes and slopes has 3 methods. Of the 14 that aren't close to zero, they agree on every sign, and their range is a median 9% of the largest size. They agree on the order of the charges' volumes.", "series_in_HSE06": {"hydrostatic_pressure": {"volume_change_%": [-1.5, 0.0, 1.5], "pressure_GPa": [3.22, 0.0, -2.96], "band_gap_eV": [3.117, 2.944, 2.778], "charge_+1": {"change_in_formation_energy_meV": [-71, 0, 65], "the_same_at_the_conduction_band_meV": [102, 0, -101], "mean_distance_from_Au_to_its_6_nearest_O_Å": [1.984, 1.993, 2.001]}, "charge_0": {"change_in_formation_energy_meV": [-11, 0, 9], "mean_distance_from_Au_to_its_6_nearest_O_Å": [2.062, 2.072, 2.082]}, "charge_-1": {"change_in_formation_energy_meV": [104, 0, -102], "mean_distance_from_Au_to_its_6_nearest_O_Å": [2.135, 2.146, 2.158]}, "(+1/0)_above_the_valence_band_eV": [1.973, 1.913, 1.857], "(0/-1)_above_the_valence_band_eV": [2.684, 2.569, 2.459]}, "biaxial_strain_on_(0 0 1)": {"strain_%": [-2.0, -1.0, 0.0, 1.0, 2.0], "stress_GPa": [-6.99, -3.38, 0.0, 3.14, 6.02], "volume_change_per_unit_strain": 1.32, "band_gap_eV": [3.184, 3.058, 2.944, 2.844, 2.76], "rise_of_the_valence_top_beyond_its_mean_slope_meV": [-8, -2, 0, -2, -9], "charge_+1": {"change_in_formation_energy_meV": [-164, -78, 0, 69, 130], "the_same_at_the_conduction_band_meV": [76, 36, 0, -31, -54], "mean_distance_from_Au_to_its_6_nearest_O_Å": [1.98, 1.987, 1.993, 1.999, 2.004]}, "charge_0": {"change_in_formation_energy_meV": [-120, -58, 0, 51, -65], "mean_distance_from_Au_to_its_6_nearest_O_Å": [2.057, 2.065, 2.072, 2.079, 2.078]}, "charge_-1": {"change_in_formation_energy_meV": [147, 72, 0, -67, -129], "mean_distance_from_Au_to_its_6_nearest_O_Å": [2.129, 2.138, 2.146, 2.155, 2.163]}, "(+1/0)_above_the_valence_band_eV": [1.957, 1.933, 1.913, 1.896, 1.719], "(0/-1)_above_the_valence_band_eV": [2.836, 2.699, 2.569, 2.45, 2.505]}, "uniaxial_stress_along_[1 0 0]": {"strain_%": [-1.0, 0.0, 1.0], "stress_GPa": [-1.34, 0.0, 1.36], "volume_change_per_unit_strain": 0.27, "band_gap_eV": [2.968, 2.944, 2.923], "charge_+1": {"change_in_formation_energy_meV": [-19, 0, 12], "the_same_at_the_conduction_band_meV": [5, 0, -9], "mean_distance_from_Au_to_its_6_nearest_O_Å": [1.992, 1.993, 1.994]}, "charge_0": {"change_in_formation_energy_meV": [-12, 0, 11], "mean_distance_from_Au_to_its_6_nearest_O_Å": [2.07, 2.072, 2.073]}, "charge_-1": {"change_in_formation_energy_meV": [15, 0, -14], "mean_distance_from_Au_to_its_6_nearest_O_Å": [2.145, 2.146, 2.148]}, "(+1/0)_above_the_valence_band_eV": [1.92, 1.913, 1.912], "(0/-1)_above_the_valence_band_eV": [2.597, 2.569, 2.544]}}, "run_times": ["HSE06 relaxation and search for lower states of the perfect supercell, in the DFT code (120 atoms): 27 s on one H200.", "HSE06 relaxation and search for lower states, in the DFT code, 4 runs (120 atoms): 26 to 38 s each on one H100.", "HSE06 relaxations and searches for lower states under strain of the perfect supercell, in the DFT code, 2 runs (120 atoms): 42 to 43 s each on one H200.", "HSE06 relaxations and searches for lower states under strain of the perfect supercell, in the DFT code (120 atoms): 67 s on one H100.", "HSE06 relaxations and searches for lower states under strain, in the DFT code, 3 runs (120 atoms): 145 to 163 s each on one H100.", "DD-r²SCAN relaxation and search for lower states of the perfect supercell, in the DFT code (120 atoms): 31 s on one H200.", "DD-r²SCAN relaxation and search for lower states, in the DFT code, 3 runs (120 atoms): 34 to 39 s each on one H100.", "r²SCAN relaxation and search for lower states of the perfect supercell, in the DFT code (120 atoms): 69 s on 8 vCPUs (AMD EPYC).", "r²SCAN relaxation and search for lower states, in the DFT code, 3 runs (120 atoms): 182 to 321 s each on 8 vCPUs (AMD EPYC 9755)."]}